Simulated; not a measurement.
{"series": "Local modes of Hf_La–H_i in hexagonal La₂O₃, by charge", "what_changes": "the charge", "about": "These values are gathered from the members' own records, and the series may have further members that aren't given here. A pair of members is compared in the methods that have both. The methods disagree on it if two put it in opposite orders, each by more than any stated margin, and it's otherwise too close to tell if one is within that margin. Signs are counted likewise. A percentage is null where the mean size is within the margin. Agreement between methods doesn't show that they're right.", "quantities": [{"quantity": "the harmonic wavenumber of the highest local vibrational mode of the defect's light atoms and their neighbours, in cm⁻¹", "methods_and_checks": ["Plane-wave PAW DFT in VASP, by finite displacements, in cells of 64 to 224 sites. Each method relaxes the defect itself, on one fixed lattice. A mode counts as local only outside the host's phonon bands, so a defect with none may still vibrate faster than one whose mode lies in a gap between them. Another method's value is for the mode that is highest in r²SCAN, though it may not be that method's own highest. It's r²SCAN's value times their ratio, which may be from a smaller cell or fewer k-points. A small v is a vacancy. For modes of H, r²SCAN passed a check against 43 measured lines, mostly stretches, in Si, Ge, III–V and II–VI compounds and oxides. Taking the anharmonic fundamental where one is given, it was 3.3% off on average and 12% at worst, and its changes between defects in one host were 15% off, with the right sign in all 61 that were over 3%. Ten of those stretches have only a harmonic value, which was 5% too high on average. With the same anharmonic shifts, HSE06 was about 4% off (mostly too high), PBEsol 6% (mostly too low) and RPBE 3%."], "members": [{"member": "0", "note": "In r²SCAN it lies 96% above the host's phonon bands. The light atom with the largest share is H (97%), which is nearest to La at 2.45 Å and La at 2.45 Å.", "r²SCAN": 1083.0, "HSE06": 1101.0, "RPBE": 1050.0}, {"member": "+2", "note": "In r²SCAN it lies 476% above the host's phonon bands. The light atom with the largest share is H (94%), which is nearest to O at 0.99 Å and Hf at 2.51 Å.", "r²SCAN": 3178.0, "HSE06": 3260.0, "PBEsol": 2897.0, "RPBE": 3097.0}], "agreement": {"margin": 10.0, "all methods": {"on_each_member's_sign": {"agree": 2, "disagree": 0}, "on_each_pair's_order": {"agree": 1, "disagree": 0}}, "HSE06 against r²SCAN": {"on_each_member's_sign": {"agree": 2, "disagree": 0}, "on_each_pair's_order": {"agree": 1, "disagree": 0}, "mean_difference": 50.0, "mean_absolute_difference_as_percent_of_the_mean_size": 2.3, "mean_absolute_difference_in_changes_between_members_as_percent_of_their_mean_size": 3.1}, "RPBE against r²SCAN": {"on_each_member's_sign": {"agree": 2, "disagree": 0}, "on_each_pair's_order": {"agree": 1, "disagree": 0}, "mean_difference": -57.0, "mean_absolute_difference_as_percent_of_the_mean_size": 2.7, "mean_absolute_difference_in_changes_between_members_as_percent_of_their_mean_size": 2.3}}}]}